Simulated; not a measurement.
{"formula": "Sr3Ni2Ir7", "space_group": "R-3m", "property": "plasma frequency and Fermi velocity", "method": {"name": "r²SCAN", "program": "The DFT code and BoltzTraP2 26.3.1", "known_error": "In our tests on 28 metals, its plasma frequencies missed the measured ones by 13% in the median and were mostly too high, most of all in the magnets Fe and FeSn, at 1.7 and 2.6 times the measured."}, "notes": ["BoltzTraP2 interpolated the bands from 826 irreducible k-points. The sums over the Fermi surface are at 300 K, without spin–orbit coupling. The plasma frequency is Drude's, unscreened. All electrons are taken to have one mean free path λ, which isn't calculated. Correlations that make electrons heavier are left out."], "values": {"plasma_frequency_eV": 3.39, "rms_fermi_velocity_1e5_m_per_s": 3.15, "resistivity_times_mean_free_path_1e-16_ohm_m2": 14.6, "lowest_plasma_frequency_eV": 2.68, "highest_plasma_frequency_eV": 3.69, "resistivity_times_mean_free_path_along_best_axis_1e-16_ohm_m2": 12.8, "resistivity_times_mean_free_path_along_worst_axis_1e-16_ohm_m2": 19.9}, "structure": {"cell": {"a": 5.361, "c": 25.512}, "sites": [["Sr", "3a", 0, 0, 0], ["Sr", "6c", 0, 0, 0.1412], ["Ni", "6c", 0, 0, 0.3325], ["Ir", "3b", 0, 0, 0.5], ["Ir", "18h", 0.1654, 0.8346, 0.4106]], "relaxed_in": "r²SCAN", "starting_structure": "a guess, made by putting other elements into another crystal's structure, and relaxing or resizing it with learned potentials"}, "ground_state": {"method": "r²SCAN", "program": "dft", "energy_above_hull_meV_per_atom": 39, "magnetic_order": "none"}, "notes_on_the_results": {"notes": ["The plasma frequency is 3.69 eV in the ab plane and 2.68 along c, with a root mean square of 3.39. On their own k-mesh, these sums have 0.78 states per eV and atom at the Fermi level.", "The resistivity times λ is 12.8 × 10⁻¹⁶ Ω m² in the ab plane and 19.9 along c, with a harmonic mean of 14.6."]}, "run_times": {"this_property": ["r²SCAN single point with band energies (12 atoms, 242 k-points, bands at 48 k-points): 25 s on 4 vCPUs (AMD EPYC).", "r²SCAN single point with band energies, 6 runs (12 atoms, 242 k-points): from 14 s (bands at 132 k-points) to 55 s (bands at 826 k-points) on 16 vCPUs (AMD EPYC), summing to 3.0 min.", "BoltzTraP2, band interpolation and Boltzmann transport, 4 runs (12 atoms, 14 bands): from 4 s (48 irreducible k-points) to 12 s (826 irreducible k-points) on 4 vCPUs (AMD EPYC), summing to 27 s.", "Together these used 52 vCPU-minutes."]}}